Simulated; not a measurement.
{"material": "Pnma Sr₂Sn(001) on I-42d AgAlS₂(110)", "family": "junctions of semiconductors and insulators", "design": {"substrate": "AgAlS2", "film": "Sr2Sn", "fit": 1}, "method": "One abrupt interface between two stoichiometric slabs in vacuum, at 0 K, with the film strained to the substrate. Indices are on the axes of each space group's standard setting. Each crystal was relaxed beforehand in r²SCAN+rVV10 in VASP. The learned potential PET-MAD ranked its faces and endings, and with D3 chose the arrangement, and but for magnetic metals and some other magnets set the film's thinning and inner displacements and each slab's far face, which DFT holds as they are. r²SCAN+rVV10 in our DFT code (PAW, 480 eV, dipole correction) relaxed up to 6 Å on each side of the interface, and the same atoms of each slab alone, for up to three pairs of endings. The values are those of the pair with the highest work of separation less the cost of its two cuts, which is the potential's less what the bare slabs gain in DFT. Band edges are those of the unstrained bulk crystals in HSE06, plus any spin–orbit shift from r²SCAN in VASP, lined up by the atoms' potentials in each slab's middle, and followed to the interface along any field there.", "check_against_measurements": {"summary": "The valence offsets were compared with published measurements on 103 pairs, whatever face was measured, and the conduction offsets on 40, many of them derived from measured gaps. They were 0.91 and 0.93 eV off (root mean square). Half of the valence offsets were within 0.38 eV, but 19 missed by over 1 eV, and the worst by 3.9 eV. Sorted afterwards, those with a face that is said to be made neutral by a partly filled plane, or with a warning of a field, did no better than predicting no change, and those with a gap of over 6 eV were about 1.2 eV off. The work and the dipole are unchecked. About a fifth of the library was added after this comparison: most of its magnets, ordered alloys and semimetals, every crystal of over 24 atoms, and those with Pr, Nd or a noble gas.", "properties": {"valence offset": {"bar": "missed, with a mean error in a change of 0.92 eV, against a bar of 0.35 and 1.76 for predicting no change", "least_change_taken_as_resolved": "0.95 eV"}, "conduction offset": {"bar": "missed, with a mean error in a change of 0.70 eV, against a bar of 0.35 and 1.42 for predicting no change", "least_change_taken_as_resolved": "0.95 eV"}}}, "known_limit": "Our DFT code often warns that a k-mesh, which is shifted off Γ, lacks the crystal's symmetry. For 107 bulk crystals with that warning, the HSE06 gaps were within 0.1 eV of VASP's. Its effect on the slabs is untested.", "warnings": ["Nothing tests how far the two crystals would react in time, or whether this interface could be grown. Other faces, endings or oxygen contents can give very different values."], "caution": "Some of these results are doubtful; see the notes after them.", "substrate": {"formula": "AgAlS2", "space_group": "I-42d", "lattice_lengths_A": [5.707, 5.707, 10.278], "face": "(110)", "cells_in_the_ending": 1, "outer_planes_before_relaxing": "AgAlS, S at 0.4 Å, AgAlS at 2.1 Å, S at 2.4 Å", "on_the_relaxed_bare_face": "each element's outermost atom lies at a depth of 0.0 Å for S, 1.0 Å for Ag and 1.0 Å for Al", "hse06_gap_eV": 3.19, "r2scan_rvv10_gap_without_spin_orbit_coupling_eV": 2.51, "spin_orbit_coupling_included": true, "bare_ionisation_energy_eV": 6.93, "bare_electron_affinity_eV": 3.73}, "film": {"formula": "Sr2Sn", "space_group": "Pnma", "lattice_lengths_A": [8.388, 5.35, 10.078], "face": "(001)", "cells_in_the_ending": 1, "outer_planes_before_relaxing": "Sr, Sn at 0.7 Å, Sr at 1.1 Å, Sr at 2.6 Å", "on_the_relaxed_bare_face": "each element's outermost atom lies at a depth of 0.0 Å for Sr and 0.8 Å for Sn", "note": "The lattice lengths are the unstrained crystal's, and the bare levels the strained film's.", "hse06_gap_eV": 0.53, "r2scan_rvv10_gap_without_spin_orbit_coupling_eV": 0.47, "spin_orbit_coupling_included": true, "bare_ionisation_energy_eV": 2.61, "bare_electron_affinity_eV": 2.08}, "fit": "2 cells of Sr₂Sn(001) on 2 of AgAlS₂(110), with [100] along [1-10], in 83.0 Å² and 132 atoms; the film is strained by −3.8% and −4.0% in the plane and +3.2% along its normal", "values": {"valence_offset_eV": 2.68, "conduction_offset_eV": 0.01, "work_of_separation_J_per_m2": 1.11, "shortest_distance_across_A": 2.72, "interface_dipole_eV": -1.64, "alignment": "between types I and II, as the two conduction edges are nearly level"}, "standard_errors": {}, "definitions": {"valence_offset_eV": "The film's valence edge less the substrate's.", "conduction_offset_eV": "The film's conduction edge less the substrate's.", "work_of_separation_J_per_m2": "The energy to part the interface into two relaxed slabs, with the film still strained.", "shortest_distance_across_A": "The shortest distance between an atom of the substrate and one of the film.", "interface_dipole_eV": "How far joining raises the film's levels against the substrate's, from where a common vacuum level puts them."}, "search": ["the learned potential PET-MAD, with D3's dispersion, relaxed 32 placings, and has a work of separation of 1.14 J/m² for this one", "AgAlS₂ ends, before relaxing and in one cell of its face, in AgAlS, S at 0.4 Å, AgAlS at 2.1 Å, S at 2.4 Å", "Sr₂Sn ends, before relaxing and in one cell of its face, in Sr, Sn at 0.7 Å, Sr at 1.1 Å, Sr at 2.6 Å"], "other_endings": [], "bonding": "shortest distance across 2.72 Å (Sn–Al, the film's atom first); contacts within 1.17 times their covalent radii and 0.7 Å of both atoms' shortest: Sn–Al 2.4 per nm² at 2.72–2.76 Å, Sn–Ag 1.2 per nm² at 2.72 Å, Sr–S 9.6 per nm² at 2.78–3.28 Å, Sr–Al 2.4 per nm² at 3.21–3.35 Å, Sr–Ag 2.4 per nm² at 3.46–3.51 Å", "structure": {"cell_A": [[4.985, 6.348, 0.0], [-8.083, 6.348, 0.0], [0.0, 0.0, 56.0]], "symbols": "S Ag Al S S Ag Al S S Ag Al S S Ag Al S S Ag Al S S Ag Al S S Ag Al S S Ag Al S S Ag Al S S Ag Al S S Ag Al S S Ag Al S S Ag Al S S Ag Al S S Ag Al S S Ag Al S S Ag Al S S Ag Al S Sr Sn Sr Sr Sn Sr Sr Sn Sr Sr Sn Sr Sr Sn Sr Sr Sn Sr Sr Sn Sr Sr Sn Sr Sr Sn Sr Sr Sn Sr Sr Sn Sr Sr Sn Sr Sr Sn Sr Sr Sn Sr Sr Sn Sr Sr Sn Sr Sr Sn Sr Sr Sn Sr Sr Sn Sr Sr Sn Sr", "substrate_atoms": 72, "positions_from_the_learned_potential_A": [[-3.44, 10.18, 6.55], [-2.85, 12.34, 7.54], [-5.12, 9.35, 7.6], [-5.63, 7.22, 7.22], [1.52, 4.04, 8.94], [-1.02, 3.28, 8.85], [1.73, 6.29, 9.08], [-2.69, 7.07, 9.33], [-5.92, 6.97, 10.93], [-5.58, 9.49, 11.13], [-8.08, 6.35, 11.12], [-3.21, 10.44, 11.25], [-2.45, 7.28, 12.95], [1.72, 6.35, 13.13], [-2.32, 9.52, 13.13], [1.37, 3.83, 13.31], [-3.44, 10.18, 14.97], [0.0, 0.0, 15.15], [2.49, 3.17, 15.15], [-5.72, 7.28, 15.32], [1.59, 4.11, 16.99], [-0.77, 3.17, 17.16], [1.72, 6.35, 17.16], [-2.67, 7.0, 17.34], [-5.94, 7.03, 19.02], [2.34, 3.27, 19.31], [-3.09, 12.66, 19.12], [-3.3, 10.43, 19.25], [-2.52, 7.31, 21.07], [-4.71, 6.17, 21.08], [-0.8, 3.13, 21.4], [1.43, 3.44, 21.75], [-3.4, 10.44, 22.79], [-7.11, 6.89, 22.37], [-5.2, 9.39, 23.65], [-5.26, 7.1, 23.9], [-1.9, 3.83, 6.55], [-1.3, 5.99, 7.54], [-3.57, 3.0, 7.6], [0.91, 7.22, 7.22], [-5.01, 4.04, 8.94], [-2.57, 9.62, 8.85], [-4.81, 6.29, 9.08], [3.84, 7.07, 9.33], [0.61, 6.97, 10.93], [0.96, 9.49, 11.13], [-1.54, 6.35, 11.12], [-1.66, 4.1, 11.25], [-0.9, 0.93, 12.95], [-4.82, 6.35, 13.13], [-0.77, 3.17, 13.13], [-0.18, 10.18, 13.31], [-1.89, 3.83, 14.97], [-1.55, 6.35, 15.15], [0.94, 9.52, 15.15], [0.82, 7.28, 15.32], [-4.94, 4.11, 16.99], [-2.32, 9.52, 17.16], [-4.82, 6.35, 17.16], [3.87, 7.0, 17.34], [0.57, 7.1, 18.94], [-3.94, 3.26, 19.19], [-1.56, 6.38, 19.22], [-1.57, 4.12, 19.51], [-0.99, 0.86, 20.97], [1.78, 5.75, 20.67], [-2.33, 9.54, 21.05], [-0.19, 10.12, 21.45], [-2.1, 3.21, 23.26], [-1.94, 7.42, 23.86], [0.63, 8.78, 23.14], [0.43, 6.65, 22.65], [0.6, 9.3, 49.45], [-1.3, 2.72, 48.63], [0.74, 5.31, 48.58], [-2.75, 5.03, 46.87], [-0.73, 7.6, 46.56], [2.6, 7.68, 45.74], [0.13, 4.53, 44.39], [-3.24, 4.4, 43.66], [-0.33, 8.12, 43.23], [-1.69, 2.22, 41.73], [1.23, 5.94, 41.3], [-2.14, 5.81, 40.57], [0.35, 8.98, 39.19], [-1.26, 2.77, 38.46], [0.8, 5.4, 38.03], [-2.82, 4.94, 36.53], [-0.75, 7.57, 36.1], [2.62, 7.7, 35.37], [0.13, 4.53, 33.99], [-3.24, 4.4, 33.26], [-0.33, 8.12, 32.83], [-1.69, 2.22, 31.34], [1.23, 5.94, 30.91], [-2.14, 5.81, 30.18], [0.41, 9.13, 28.94], [-1.23, 2.93, 28.21], [0.72, 5.6, 27.54], [-2.82, 4.54, 25.78], [-0.15, 8.27, 25.75], [2.9, 6.58, 23.85], [4.64, 6.13, 49.45], [-5.34, 5.9, 48.63], [-3.31, 8.48, 48.58], [1.29, 1.85, 46.87], [3.31, 4.43, 46.56], [-1.44, 10.86, 45.74], [-3.91, 7.71, 44.39], [0.8, 1.22, 43.66], [3.72, 4.94, 43.23], [-5.73, 5.39, 41.73], [-2.81, 9.11, 41.3], [1.9, 2.64, 40.57], [4.4, 5.81, 39.19], [-5.3, 5.94, 38.46], [-3.24, 8.57, 38.03], [1.22, 1.77, 36.53], [3.29, 4.4, 36.1], [-1.42, 10.88, 35.37], [-3.91, 7.71, 33.99], [0.8, 1.22, 33.26], [3.72, 4.94, 32.83], [-5.73, 5.39, 31.34], [-2.81, 9.11, 30.91], [1.9, 2.64, 30.18], [4.39, 5.75, 28.81], [-5.3, 5.94, 28.1], [-3.09, 8.3, 27.43], [1.1, 1.81, 26.23], [3.24, 4.28, 26.08], [-1.64, 11.0, 25.02]], "relaxed_positions_A": [[-3.44, 10.18, 6.55], [-2.85, 12.34, 7.54], [-5.12, 9.35, 7.6], [-5.63, 7.22, 7.22], [1.52, 4.04, 8.94], [-1.02, 3.28, 8.85], [1.73, 6.29, 9.08], [-2.69, 7.07, 9.33], [-5.92, 6.97, 10.93], [-5.58, 9.49, 11.13], [-8.08, 6.35, 11.12], [-3.21, 10.44, 11.25], [-2.45, 7.28, 12.95], [1.72, 6.35, 13.13], [-2.32, 9.52, 13.13], [1.37, 3.83, 13.31], [-3.44, 10.18, 14.97], [0.0, 0.0, 15.15], [2.49, 3.17, 15.15], [-5.72, 7.28, 15.32], [1.59, 4.11, 16.99], [-0.77, 3.17, 17.16], [1.72, 6.35, 17.16], [-2.67, 7.0, 17.34], [-5.96, 7.03, 19.0], [2.3, 3.28, 19.37], [-3.1, 12.66, 19.14], [-3.31, 10.44, 19.24], [-2.52, 7.3, 21.06], [-4.71, 6.17, 21.07], [-0.81, 3.14, 21.4], [1.42, 3.41, 21.79], [-3.43, 10.46, 22.77], [-7.07, 6.9, 22.38], [-5.16, 9.4, 23.73], [-5.19, 7.1, 23.88], [-1.9, 3.83, 6.55], [-1.3, 5.99, 7.54], [-3.57, 3.0, 7.6], [0.91, 7.22, 7.22], [-5.01, 4.04, 8.94], [-2.57, 9.62, 8.85], [-4.81, 6.29, 9.08], [3.84, 7.07, 9.33], [0.61, 6.97, 10.93], [0.96, 9.49, 11.13], [-1.54, 6.35, 11.12], [-1.66, 4.1, 11.25], [-0.9, 0.93, 12.95], [-4.82, 6.35, 13.13], [-0.77, 3.17, 13.13], [-0.18, 10.18, 13.31], [-1.89, 3.83, 14.97], [-1.55, 6.35, 15.15], [0.94, 9.52, 15.15], [0.82, 7.28, 15.32], [-4.94, 4.11, 16.99], [-2.32, 9.52, 17.16], [-4.82, 6.35, 17.16], [3.87, 7.0, 17.34], [0.58, 7.09, 18.94], [-3.96, 3.27, 19.24], [-1.56, 6.38, 19.24], [-1.56, 4.12, 19.49], [-0.98, 0.85, 20.98], [1.76, 5.77, 20.72], [-2.36, 9.53, 21.05], [-0.22, 10.11, 21.46], [-2.16, 3.23, 23.21], [-2.14, 7.49, 24.03], [0.58, 8.74, 23.14], [0.39, 6.61, 22.64], [0.61, 9.33, 49.47], [-1.29, 2.76, 48.65], [0.74, 5.34, 48.61], [-2.75, 5.06, 46.9], [-0.72, 7.64, 46.59], [2.61, 7.72, 45.76], [0.13, 4.57, 44.41], [-3.24, 4.43, 43.68], [-0.32, 8.15, 43.25], [-1.68, 2.25, 41.76], [1.24, 5.97, 41.33], [-2.13, 5.84, 40.6], [0.36, 9.02, 39.21], [-1.26, 2.8, 38.48], [0.81, 5.43, 38.06], [-2.81, 4.97, 36.56], [-0.75, 7.6, 36.13], [2.63, 7.74, 35.4], [0.13, 4.57, 34.02], [-3.24, 4.43, 33.28], [-0.32, 8.15, 32.86], [-1.68, 2.25, 31.36], [1.24, 5.97, 30.93], [-2.13, 5.84, 30.2], [0.4, 9.18, 28.98], [-1.25, 2.94, 28.19], [0.73, 5.61, 27.61], [-2.84, 4.54, 25.8], [-0.15, 8.21, 25.75], [2.87, 6.62, 23.89], [4.65, 6.16, 49.47], [-5.33, 5.93, 48.65], [-3.3, 8.52, 48.61], [1.29, 1.88, 46.9], [3.32, 4.46, 46.59], [-1.43, 10.89, 45.76], [-3.91, 7.74, 44.41], [0.8, 1.26, 43.68], [3.72, 4.98, 43.25], [-5.72, 5.43, 41.76], [-2.8, 9.15, 41.33], [1.91, 2.67, 40.6], [4.4, 5.84, 39.21], [-5.3, 5.97, 38.48], [-3.23, 8.6, 38.06], [1.23, 1.8, 36.56], [3.3, 4.43, 36.13], [-1.41, 10.91, 35.4], [-3.91, 7.74, 34.02], [0.8, 1.26, 33.28], [3.72, 4.98, 32.86], [-5.72, 5.43, 31.36], [-2.8, 9.15, 30.93], [1.91, 2.67, 30.2], [4.4, 5.78, 28.87], [-5.3, 5.97, 28.11], [-3.08, 8.34, 27.51], [1.12, 1.81, 26.27], [3.25, 4.31, 26.12], [-1.64, 11.0, 25.04]], "largest_force_eV_per_A": 0.029}, "notes_on_the_results": {"warnings": ["The joined cell has rearranged, moving an atom of Ag in AgAlS₂ by 1.5 Å and an atom of Sr in Sr₂Sn by 1.6 Å, and another search could end elsewhere."]}, "run_times": ["structure search with the learned potential PET-MAD and D3 (132 atoms): 267 s on 16 vCPUs (AMD EPYC).", "r²SCAN+rVV10 potentials and edges of a bulk crystal in our DFT code, 2 runs (8 to 12 atoms): 5 s each on 16 vCPUs (AMD EPYC).", "HSE06 band edges of a bulk crystal in our DFT code, 2 runs (8 to 12 atoms): 9 to 15 s each on 16 vCPUs (AMD EPYC, Intel Xeon).", "r²SCAN+rVV10 relaxation of a slab in our DFT code, 3 runs (60 to 132 atoms): 65 to 369 s each on 16 vCPUs (Intel Xeon).", "r²SCAN+rVV10 single point of a slab in our DFT code, 3 runs (60 to 132 atoms): 53 to 209 s each on 16 vCPUs (Intel Xeon)."]}